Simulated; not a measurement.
{"formula": "La3GaCrS7", "space_group": "P6_3", "property": "magnetic ground state among collinear orders", "method": {"name": "r²SCAN", "program": "dft", "known_error": "On insulators without a U in our tests, it told rightly whether a magnet has a net moment or is an antiferromagnet in 124 of 135, missed measured ordered moments by 0.4 μB on average, and gave an order to 9 of 22 that really have none. Its competing phases and elements may have used one too. Put on one zero, their energies agreed within 0.13 meV per atom in nine of ten, but about one magnetic run in fifty ended in another state."}, "notes": ["The moments are spins alone, and a site's is that within a sphere whose radius is about 0.4 of its atom's shortest bond.", "A label such as S2 counts that element's sites, in the structure's order."], "caution": "Some of these results are doubtful; see the notes after them.", "structure": {"cell": {"a": 10.251, "c": 6.046}, "sites": [["La", "6c", 0.1391, 0.3739, 0], ["Ga", "2b", "1/3", "2/3", 0.4188], ["Cr", "2a", 0, 0, 0.2884], ["S", "2b", "1/3", "2/3", 0.7878], ["S", "6c", 0.0858, 0.228, 0.539], ["S", "6c", 0.1, 0.5825, 0.2719]], "relaxed_in": "r²SCAN", "starting_structure": "a guess, made by putting other elements into another crystal's structure, and relaxing or resizing it with learned potentials"}, "values": {"magnetic_order": "antiferromagnetic", "kind_of_order_is_decided_in_this_method": true, "net_moment_μB_per_formula_unit": 0.0, "site_moments_μB": {"Cr": [3.35, -3.35], "S2": [0.03, -0.03, 0.0]}, "list_of_orders": [{"order": "the ground state's order (spins opposed in half of the Cr–Cr pairs at 3.03 Å and none at 10.25 Å)", "energy_meV_per_magnetic_atom": -6.0}, {"order": "spins opposed in half of the Cr–Cr pairs at 3.03 Å and 2/3 at 10.25 Å", "energy_meV_per_magnetic_atom": -6.0}, {"order": "parallel spins", "energy_meV_per_magnetic_atom": 0}, {"order": "spins opposed in none of the Cr–Cr pairs at 3.03 Å and 2/3 at 10.25 Å", "energy_meV_per_magnetic_atom": 0.2}, {"order": "spins opposed in all of the Cr–Cr pairs at 3.03 Å and 2/3 at 10.25 Å", "energy_meV_per_magnetic_atom": 96}]}, "ground_state": {"method": "r²SCAN", "program": "dft", "energy_above_hull_meV_per_atom": 0}, "notes_on_the_results": {"notes": ["By their coarse meshes of k-points, the list's energies can be several meV off.", "Spins are opposed in half of the Cr–Cr pairs at 3.02 Å. The spins form (001) layers 3.0 Å apart, two up and two down.", "This is the lowest state found from six collinear starts. The list's distances and energies, per Cr, are from rougher runs with fewer k-points, on the structure relaxed from parallel spins. With the two compared states relaxed and with the full k-points, this state lies 9.4 meV per Cr below parallel spins. The list leaves out further states, from +143 up. In the list, the state at 0 is a metal.", "In its magnetic order, a distortion shifts atoms by up to 0.01 Å, which is averaged out in the structure that is given.", "Without a U, the gap in r²SCAN of a compound with moments on an open d shell can be several times too narrow."]}}